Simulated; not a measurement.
{"formula": "Sr2Ca3Sb4", "space_group": "P2_1/c", "property": "phonon spectrum", "method": {"name": "harmonic phonons by finite displacements in r²SCAN+rVV10", "program": "The DFT code for the forces and phonopy 4.13 for the interpolation, with our own scripts for the force constants and sums", "known_error": "In our tests of r²SCAN on insulators without moments, the highest optical frequency at Γ, without any longitudinal shift, was typically 1.3% from the measured one (91 crystals) and the entropy at 298 K 1.2% (62), with nine in ten within about 6 and 4%, but one soft polar mode was 30% too low."}, "notes": ["The force constants are from frozen waves at 8 distinct wavevectors, on a superlattice that is at least 16 Å across.", "The LO–TO splitting is from Born charges and ε∞ found by perturbation theory with r²SCAN.", "The optical frequencies at Γ are without the shift of the longitudinal modes.", "The sums over the modes are given whether or not the crystal survives to each temperature, and leave out anharmonicity and thermal expansion.", "An instability between the calculated wavevectors could be missed, as could a weak one to a uniform strain.", "The Debye temperature is that of a Debye spectrum with the same mean frequency, and can lie far from the usual one, which rests on the sound waves.", "The dispersion's lines are in the reciprocal axes of the conventional cell, and run from Γ up to the wave that doubles the primitive cell. A point with * is interpolated, which is least sure for the lowest branches, and can make a real mode imaginary. At ζ = 0 the longitudinal modes have their shift for that direction.", "Wavevectors q are in the reciprocal axes of the conventional cell.", "The values leave out spin–orbit coupling."], "caution": "The crystal's structure or ground state is in some doubt; see the notes after the results.", "values": {"has_imaginary_modes": false, "highest_frequency_cm-1": 220, "optical_frequencies_at_gamma_cm-1": [47, 52, 53, 64, 67, 68, 74, 75, 75, 80, 82, 82, 83, 85, 87, 90, 94, 94, 94, 97, 98, 98, 108, 109, 111, 116, 119, 119, 124, 125, 132, 133, 139, 141, 152, 152, 156, 156, 164, 164, 165, 166, 169, 178, 179, 183, 186, 208, 210, 214, 214], "highest_longitudinal_frequency_at_gamma_cm-1": 220, "frequencies_at_zone_boundary_cm-1": {"q = (1/2, 0, 0)": [35, 43, 46, 47, 58, 62, 62, 62, 67, 68, 71, 74, 76, 77, 79, 81, 83, 84, 88, 88, 92, 96, 97, 99, 103, 103, 107, 115, 118, 121, 122, 122, 127, 132, 136, 142, 146, 148, 155, 158, 158, 162, 164, 168, 169, 169, 179, 185, 186, 188, 208, 211, 212, 216], "q = (0, 0, 1/2)": [35, 35, 52, 52, 58, 58, 65, 65, 69, 69, 75, 75, 79, 79, 82, 82, 83, 83, 88, 88, 89, 89, 95, 95, 100, 100, 111, 111, 116, 116, 127, 127, 130, 130, 137, 137, 149, 149, 153, 153, 159, 159, 163, 163, 176, 176, 186, 186, 188, 188, 209, 209, 214, 214], "q = (0, 1/2, 0)": [37, 37, 45, 45, 58, 58, 64, 64, 69, 69, 77, 77, 78, 78, 84, 84, 87, 87, 88, 88, 91, 91, 96, 96, 101, 101, 108, 108, 116, 116, 125, 125, 127, 127, 137, 137, 148, 148, 156, 156, 159, 159, 168, 168, 177, 177, 179, 179, 186, 186, 209, 209, 216, 216], "q = (1/2, 0, 1/2)": [42, 42, 48, 48, 57, 57, 61, 61, 68, 68, 75, 75, 78, 78, 81, 81, 85, 85, 87, 87, 92, 92, 98, 98, 105, 105, 112, 112, 115, 115, 120, 120, 127, 127, 142, 142, 145, 145, 155, 155, 156, 156, 166, 166, 176, 176, 183, 183, 185, 185, 211, 211, 213, 213], "q = (0, 1/2, 1/2)": [42, 42, 51, 51, 60, 60, 63, 63, 70, 70, 71, 71, 75, 75, 78, 78, 81, 81, 86, 86, 95, 95, 103, 103, 105, 105, 112, 112, 114, 114, 121, 121, 132, 132, 134, 134, 146, 146, 150, 150, 156, 156, 167, 167, 180, 180, 182, 182, 194, 194, 209, 209, 216, 216], "q = (1/2, 1/2, 1/2)": [45, 45, 54, 54, 60, 60, 65, 65, 66, 66, 71, 71, 74, 74, 76, 76, 80, 80, 85, 85, 92, 92, 102, 102, 109, 109, 111, 111, 117, 117, 121, 121, 129, 129, 142, 142, 146, 146, 152, 152, 153, 153, 167, 167, 176, 176, 180, 180, 194, 194, 207, 207, 217, 217], "q = (1/2, 1/2, 0)": [48, 48, 54, 54, 57, 57, 62, 62, 68, 68, 71, 71, 76, 76, 80, 80, 87, 87, 90, 90, 92, 92, 96, 96, 101, 101, 110, 110, 115, 115, 126, 126, 129, 129, 138, 138, 146, 146, 153, 153, 157, 157, 167, 167, 175, 175, 183, 183, 189, 189, 208, 208, 215, 215]}, "dispersion_cm-1": {"(ζ, 0, 0)": {"ζ = 0": [0, 0, 0, 47, 52, 53, 65, 67, 67, 75, 75, 77, 81, 82, 82, 83, 85, 87, 90, 94, 94, 94, 97, 98, 98, 108, 109, 111, 119, 119, 121, 124, 125, 133, 139, 141, 148, 152, 153, 156, 158, 164, 165, 165, 166, 169, 179, 183, 186, 188, 208, 214, 214, 214], "ζ = 1/4*": [22, 25, 39, 50, 51, 56, 62, 65, 67, 71, 73, 74, 78, 81, 81, 84, 86, 89, 91, 91, 91, 94, 96, 98, 101, 106, 108, 112, 119, 120, 121, 123, 126, 131, 139, 143, 147, 149, 154, 155, 158, 164, 164, 166, 167, 170, 181, 181, 186, 188, 209, 210, 213, 216], "ζ = 1/2": [35, 43, 46, 47, 58, 62, 62, 62, 67, 68, 71, 74, 76, 77, 79, 81, 83, 84, 88, 88, 92, 96, 97, 99, 103, 103, 107, 115, 118, 121, 122, 122, 127, 132, 136, 142, 146, 148, 155, 158, 158, 162, 164, 168, 169, 169, 179, 185, 186, 188, 208, 211, 212, 216]}, "(0, ζ, 0)": {"ζ = 0": [0, 0, 0, 47, 53, 55, 64, 67, 69, 74, 75, 75, 80, 82, 82, 84, 85, 89, 90, 94, 94, 94, 97, 97, 98, 108, 109, 113, 116, 119, 120, 124, 125, 133, 133, 141, 141, 152, 156, 156, 158, 164, 164, 166, 168, 177, 178, 179, 183, 190, 208, 210, 214, 220], "ζ = 1/4*": [21, 25, 38, 47, 50, 58, 62, 64, 71, 71, 73, 77, 79, 80, 84, 85, 86, 86, 88, 92, 93, 94, 96, 99, 100, 105, 110, 111, 114, 118, 120, 124, 127, 131, 133, 140, 143, 152, 155, 157, 158, 160, 164, 170, 172, 177, 178, 181, 181, 189, 208, 210, 214, 218], "ζ = 1/2": [37, 37, 45, 45, 58, 58, 64, 64, 69, 69, 77, 77, 78, 78, 84, 84, 87, 87, 88, 88, 91, 91, 96, 96, 101, 101, 108, 108, 116, 116, 125, 125, 127, 127, 137, 137, 148, 148, 156, 156, 159, 159, 168, 168, 177, 177, 179, 179, 186, 186, 209, 209, 216, 216]}, "(0, 0, ζ)": {"ζ = 0": [0, 0, 0, 47, 52, 53, 65, 67, 67, 75, 75, 75, 80, 82, 82, 83, 85, 87, 90, 94, 94, 94, 97, 98, 98, 108, 109, 111, 117, 119, 119, 125, 129, 133, 133, 139, 141, 152, 153, 156, 161, 164, 165, 166, 169, 172, 179, 183, 186, 193, 208, 210, 214, 214], "ζ = 1/4*": [23, 25, 44, 45, 54, 56, 62, 66, 66, 72, 72, 76, 78, 80, 82, 84, 85, 86, 88, 89, 90, 94, 97, 99, 100, 105, 111, 111, 115, 117, 124, 127, 128, 130, 135, 139, 144, 151, 154, 154, 158, 161, 164, 167, 171, 175, 181, 185, 187, 191, 207, 212, 212, 214], "ζ = 1/2": [35, 35, 52, 52, 58, 58, 65, 65, 69, 69, 75, 75, 79, 79, 82, 82, 83, 83, 88, 88, 89, 89, 95, 95, 100, 100, 111, 111, 116, 116, 127, 127, 130, 130, 137, 137, 149, 149, 153, 153, 159, 159, 163, 163, 176, 176, 186, 186, 188, 188, 209, 209, 214, 214]}}, "density_of_states": {"bin_width_cm-1": 20, "percent_of_modes": [0, 2, 9, 16, 17, 12, 10, 12, 9, 7, 7]}, "mean_frequency_cm-1": 118, "mean_frequency_by_element_cm-1": {"Sr": 99, "Ca": 159, "Sb": 96}, "debye_temperature_of_the_mean_frequency_K": 226, "widest_gap_cm-1": 12, "branch_groups": [{"branches": 50, "range_cm-1": [0, 194], "kinetic_energy_percent": {"Sb": 47, "Ca": 29, "Sr": 24}}, {"branches": 4, "range_cm-1": [206, 220], "kinetic_energy_percent": {"Ca": 87, "Sb": 10}}], "zero_point_energy_meV_per_atom": 21.9, "vibrational_free_energy_meV_per_atom": {"50 K": 21, "100 K": 15, "200 K": -12, "298 K": -50, "600 K": -210, "1000 K": -483}, "vibrational_entropy_J_per_K_mol_atoms": {"50 K": 6.4, "100 K": 17.3, "200 K": 32.3, "298 K": 41.8, "600 K": 59.0, "1000 K": 71.7}, "isochoric_heat_capacity_J_per_K_mol_atoms": {"50 K": 11.4, "100 K": 19.4, "200 K": 23.3, "298 K": 24.2, "600 K": 24.7, "1000 K": 24.9}, "isochoric_specific_heat_at_298_K_J_per_g_K": 0.278, "mean_on_site_force_constant_N_per_m": {"Sr": 56, "Ca": 64, "Sb": 78}, "rms_displacement_along_one_axis_at_298_K_Å": {"Sr": 0.117, "Ca": 0.11, "Sb": 0.106}, "rms_displacement_along_one_axis_at_0_K_Å": {"Sr": 0.048, "Ca": 0.055, "Sb": 0.041}, "rms_displacement_by_axis_at_298_K_Å": {"Sr": {"a": 0.128, "b": 0.12, "c": 0.113}, "Ca": {"a": 0.112, "b": 0.107, "c": 0.115}, "Sb": {"a": 0.114, "b": 0.104, "c": 0.104}}}, "structure": {"cell": {"a": 8.905, "b": 8.387, "c": 8.32, "beta": 112.99}, "sites": [["Sr", "4e", 0.3175, 0.186, 0.4519], ["Ca", "2a", 0, 0, 0], ["Ca", "4e", 0.277, 0.6522, 0.2826], ["Sb", "4e", 0.0053, 0.1234, 0.623], ["Sb", "4e", 0.4012, 0.5405, 0.6766]], "relaxed_in": "r²SCAN+rVV10", "starting_structure": "a guess, made by putting other elements into another crystal's structure, and relaxing or resizing it with learned potentials"}, "ground_state": {"method": "r²SCAN+rVV10", "program": "dft", "energy_above_hull_meV_per_atom": 0, "magnetic_order": "none"}, "notes_on_the_results": {"notes": ["The zone's boundary is listed only where a wave doubles the cell. The softest mode there has 52% of its kinetic energy on Sb and 40% on Sr. Sr moves furthest.", "The remaining notes are on the crystal's structure and ground state.", "In r²SCAN+rVV10, a gap as narrow as this crystal's is often half the real one, or less."]}, "run_times": {"this_property": ["r²SCAN+rVV10 single point, 132 runs: from 16 s (18 atoms, 128 k-points) to 6.4 min (36 atoms, 64 k-points) on 16 vCPUs, summing to 3.7 h.", "r²SCAN DFPT permittivity and Born charges with their ground state (18 atoms, 72 k-points, further k-points of its own for the field's response): 4.5 min on 16 vCPUs (Intel Xeon).", "phonopy, phonon spectrum and thermal properties from given force constants (18 atoms): 3 s on 4 vCPUs (AMD EPYC).", "phonopy, phonon density of states from given force constants (18 atoms): 1 s on 4 vCPUs (AMD EPYC).", "phonopy, phonon dispersion from given force constants (18 atoms): 1 s on 4 vCPUs (AMD EPYC).", "Together these used 60 vCPU-hours."]}}